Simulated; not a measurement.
{"film": "amorphous Ga–Zn oxide (Ga:Zn = 1:2)", "defect": "one added Cl", "method": "Plane-wave PAW DFT in our DFT code, at the one k-point (¼, ¼, ¼) and at the film's own fixed lattice. r²SCAN found the structures, with the middle of a smooth cutoff at 330 eV in the searches and then at 540 eV. HSE06, DD-PBE0 and HISS are single points at those structures, at 510 eV. DD-PBE0 has 1/ε∞ = 0.302 of exact exchange, by the film's calculated ε∞, and HISS is a double range-separated hybrid. An even number of electrons was relaxed without spin, and then tested for a lower magnetic state in r²SCAN, but not in the hybrids. \"HSE06, relaxed\" is no single point, but has each structure converged again in HSE06. At each charge DFT relaxed starting structures about the site. Where a first round of those gave a form of the wanted sort, with an even number of electrons, a learned potential proposed more. The lowest form of that sort was taken, which needn't be the lowest in the cell. Where hops were searched, it then settled, step by step, into any lower minimum that it reaches with its charge kept, either over less than 0.2 eV or, if that minimum is no hop away, by a way no higher than its lowest hop. The film wasn't annealed about it. Only the ion Cl⁻ was searched, between the film's atoms or in the place of an O that it pushes out. The first starts lay within about 3.5 Å of the chosen O, and were followed wherever they relaxed to. A hop moves the defect by over 1.5 Å, or changes which anions are bonded to each other. It keeps its charge all the way, and in r²SCAN has a barrier back of at least 0.15 eV. Ways on which the charge leaves for a band weren't aimed at, and don't count. A move of under 2.5 Å counts only if the ion both loses a metal and gains one. Changing places with an O was hardly searched. A hop may only cross the void that it's in, and leaving that can take several times as much, so the lowest doesn't show how mobile it is. A hop's barrier is r²SCAN's highest saddle over the start, with no zero-point energy or correction for images. Where it has several, those within 0.1 eV of that one were tested too, and some lower ones, as where its prefactor is large. Its rate adds the waiting time over any of them that lengthens the wait by a quarter or more in some method. An untested one may still be the slowest. A rate is along that one way, and counts no time in any minimum but the start. A hop's end may fall further. A single hop may be undone, so these aren't the activation energies of diffusion. Rates are from harmonic transition-state theory with quantum modes and no thermal expansion, times Skodje and Truhlar's tunnelling factor for a parabolic barrier. A prefactor is one saddle's rate divided by exp(−barrier/kT), so it includes the zero-point energy, which the barrier leaves out. Every method's rate has r²SCAN's prefactor, in which any other mode within 15 cm⁻¹ of zero counts as 15. A hop is a site's lowest of its sort in r²SCAN, even where the defect would sooner ionise. A site has no value where none of that sort was converged, and may have none where its search suggests a lower one, so those that have one needn't be typical. Nor has it one in a method in which the hop is shallow, with a filled level at its start or a counted saddle over the conduction edge or within 0.3 eV of it. Of a site's hops that end with the same sort of bonds among anions, only the lowest counts, and none does where a lower way was left unjoined. Two sites that lead to one form and hop count once. Each quantity is over the sites that have it in all the methods shown, if there are at least four, and a method that lacks over a fifth of its sites isn't shown. Any groups are by the metals about the defect's anion at the start.", "film's_making": "The film is modelled by 7 cubic, periodic and stoichiometric cells of 156 atoms, with no surface and no hydrogen of their own. A learned potential cooled each from a melt, at 30 K/ps from 1,900 to 700 K, at no pressure. Most compositions were cooled more slowly, but those like this one then tend to crystallise. 1 more of this film's cells was dropped for beginning to crystallise. r²SCAN relaxed the cells to zero pressure, though a cube keeps a shear stress of about 1 GPa, and aged them: it put a vacancy (neutral, and +2) or a proton at each O, or a hydride beside each metal atom, relaxed, undid that and relaxed again, and kept any form that was over 0.04 eV lower with no O–O or metal–metal bond. A wider search can still find lower ones. A sputtered or ALD film isn't made so, and its structure may differ.", "known_errors": {"hops": "At 14 sites of seven such defects in two compositions, r²SCAN's search was repeated with about twice the starts and paths. Two, of F and Cl in an O's place, found lower starts and hadn't ended. Of the others' 14 lowest barriers, eight stayed within 0.05 eV, and six fell, by 3 to 23%, so a lower hop is often missed. Converged again in cells four times as large, in r²SCAN at the lower cutoff, 13 barriers moved by 0.06 eV (root mean square; 4% of their mean), and one of them by about 20%. Another, which moves 26 atoms, didn't converge there. At the same structures, 94 r²SCAN barriers, none of them O₂'s, differed in VASP by 0.05 eV (root mean square; 4% of their mean), and the oxide ion's by 9%. Against the RPA at the same structures, 131 barriers of F, Cl, N₂ and the oxide ion differed by 8% in r²SCAN, 4% in HSE06, 5% in DD-PBE0 and 14% in HISS (root mean squares, over their mean of 1.3 eV). These defects' prefactors weren't tested, and nor was the harmonic approximation."}, "lab_check": {"hops": "We know of no measured barrier or rate that is surely this defect's, so these values are unchecked."}, "density_g/cm³": 5.14, "sites": "7 in 7 cells, each an O that was chosen at random, apart from its cell's others", "of_which_are_in_a_lower_form_of_their_cell,_to_which_the_defect_led,_and_needn't_be_typical": 1, "sites_at_which_a_hop_was_found,_by_charge": {"−1": 7}, "the barrier of the lowest hop found at charge −1 (Cl moves to another place), in eV": {"sites": 6, "mean": {"r²SCAN": 0.82, "HSE06": 0.83, "DD-PBE0": 0.84, "HISS": 0.83, "HSE06, relaxed": 0.84}, "standard_deviation": {"r²SCAN": 0.32, "HSE06": 0.33, "DD-PBE0": 0.32, "HISS": 0.35, "HSE06, relaxed": 0.33}, "least": {"r²SCAN": 0.5, "HSE06": 0.51, "DD-PBE0": 0.5, "HISS": 0.42, "HSE06, relaxed": 0.52}, "most": {"r²SCAN": 1.2, "HSE06": 1.25, "DD-PBE0": 1.27, "HISS": 1.3, "HSE06, relaxed": 1.26}}, "log10 of the rate per second of the lowest hop found at charge −1 (Cl moves to another place), at 100 °C": {"sites": 6, "mean": {"r²SCAN": 1.5, "HSE06": 1.4, "DD-PBE0": 1.4, "HISS": 1.4, "HSE06, relaxed": 1.4}, "standard_deviation": {"r²SCAN": 4.5, "HSE06": 4.5, "DD-PBE0": 4.4, "HISS": 4.5, "HSE06, relaxed": 4.5}}, "log10 of the rate per second of the lowest hop found at charge −1 (Cl moves to another place), at 250 °C": {"sites": 6, "mean": {"r²SCAN": 4.8, "HSE06": 4.7, "DD-PBE0": 4.6, "HISS": 4.6, "HSE06, relaxed": 4.6}, "standard_deviation": {"r²SCAN": 3.3, "HSE06": 3.3, "DD-PBE0": 3.2, "HISS": 3.2, "HSE06, relaxed": 3.3}}, "log10 of the rate per second of the lowest hop found at charge −1 (Cl moves to another place), at 400 °C": {"sites": 6, "mean": {"r²SCAN": 6.6, "HSE06": 6.5, "DD-PBE0": 6.4, "HISS": 6.4, "HSE06, relaxed": 6.5}, "standard_deviation": {"r²SCAN": 2.6, "HSE06": 2.6, "DD-PBE0": 2.5, "HISS": 2.5, "HSE06, relaxed": 2.6}}}